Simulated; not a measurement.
{"formula": "Sc2Rh5B2P", "space_group": "P4/mbm", "property": "plasma frequency and Fermi velocity", "method": {"name": "r²SCAN", "program": "The DFT code and BoltzTraP2 26.3.1", "known_error": "In our tests on 28 metals, its plasma frequencies missed the measured ones by 13% in the median and were mostly too high, most of all in the magnets Fe and FeSn, at 1.7 and 2.6 times the measured."}, "notes": ["BoltzTraP2 interpolated the bands from 567 irreducible k-points. The sums over the Fermi surface are at 300 K, without spin–orbit coupling. The plasma frequency is Drude's, unscreened. All electrons are taken to have one mean free path λ, which isn't calculated. Correlations that make electrons heavier are left out."], "values": {"plasma_frequency_eV": 3.68, "rms_fermi_velocity_1e5_m_per_s": 5.34, "resistivity_times_mean_free_path_1e-16_ohm_m2": 20.6, "lowest_plasma_frequency_eV": 2.07, "highest_plasma_frequency_eV": 5.67, "resistivity_times_mean_free_path_along_best_axis_1e-16_ohm_m2": 8.85, "resistivity_times_mean_free_path_along_worst_axis_1e-16_ohm_m2": 61.8}, "structure": {"cell": {"a": 9.032, "c": 3.16}, "sites": [["Sc", "4g", 0.1738, 0.6738, 0], ["Rh", "2c", 0, 0.5, 0.5], ["Rh", "8j", 0.0719, 0.2117, 0.5], ["B", "4g", 0.3756, 0.8756, 0], ["P", "2a", 0, 0, 0]], "relaxed_in": "r²SCAN", "starting_structure": "a guess, made by putting other elements into another crystal's structure, and relaxing or resizing it with learned potentials"}, "ground_state": {"method": "r²SCAN", "program": "dft", "energy_above_hull_meV_per_atom": 2, "magnetic_order": "none"}, "notes_on_the_results": {"notes": ["The plasma frequency is 2.07 eV in the ab plane and 5.67 along c, with a root mean square of 3.68. On their own k-mesh, these sums have 0.23 states per eV and atom at the Fermi level.", "The resistivity times λ is 61.8 × 10⁻¹⁶ Ω m² in the ab plane and 8.85 along c, with a harmonic mean of 20.6."]}, "run_times": {"this_property": ["r²SCAN single point with band energies, 7 runs (20 atoms, 162 k-points): from 14 s (bands at 96 k-points) to 86 s (bands at 320 k-points) on 16 vCPUs, summing to 5.0 min.", "BoltzTraP2, band interpolation and Boltzmann transport, 4 runs (20 atoms, 8 bands): from 2 s (45 irreducible k-points) to 6 s (567 irreducible k-points) on 4 vCPUs (Intel Xeon), summing to 14 s.", "Together these used 81 vCPU-minutes."]}}